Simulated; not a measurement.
{"formula": "RbS2AtO8", "space_group": "C2/m", "property": "band gap", "method": {"name": "HSE06, without phonons or spin–orbit coupling, but for the values that name the coupling", "program": "dft", "known_error": "In our tests on 150 semiconductors to which it gave 1 to 4 eV, HSE06 missed the measured gap by 0.3 eV on average, and was up to about 1 eV too narrow in ionic ones."}, "notes": ["HSE06's band edges were sought on its k-mesh, at points where the ground state's bands lie at or near their edges, and where its own levels pointed to a narrower gap. So a place that symmetry doesn't fix is usually taken from those bands, and is only rough.", "The change that spin–orbit coupling makes to the gap is from HSE06 made self-consistent with it.", "In our tests on 16 gaps under 4 eV, HSE06 with the coupling was 0.2 eV narrower than measured on average, and it can be 1 eV narrower in an ionic crystal.", "Coordinates of k are in the reciprocal axes of the conventional cell.", "The remaining notes are on the crystal's structure and ground state.", "Nearly all the compounds of At from which the hull is built are copies of like elements' compounds, so a missing competing phase is likelier than usual.", "Spin–orbit coupling, left out unless a result names it, is strong in At. In our r²SCAN tests it raised four astatides' formation energies by 0.2 eV per At atom, lowered KAtF₄'s by as much, and narrowed the astatides' gaps by up to 0.9 eV."], "values": {"band_gap_eV": 3.99, "gap_type": "indirect, but nearly direct", "valence_top_at": "near k = (0, 0.57, 0)", "conduction_bottom_at": "zone-boundary point k = (0.5, 0.5, −0.5)", "least_direct_gap_eV": 4.0, "least_direct_gap_at": "near k = (0, 0.5, 0)", "band_gap_with_spin_orbit_eV": 4.06, "gap_type_with_spin_orbit": "indirect", "least_direct_gap_with_spin_orbit_eV": 4.23}, "structure": {"cell": {"a": 10.663, "b": 5.294, "c": 8.828, "beta": 120.48}, "sites": [["Rb", "2a", 0, 0, 0], ["S", "4i", 0.4078, 0, 0.2316], ["At", "2c", 0, 0, 0.5], ["O", "4i", 0.2974, 0, 0.2801], ["O", "4i", 0.3612, 0, 0.0471], ["O", "8j", 0.0102, 0.2728, 0.3162]], "relaxed_in": "r²SCAN", "starting_structure": "a guess, made by putting other elements into another crystal's structure, with its cell estimated from like compounds, by learned potentials and a fit to DFT's volumes"}, "ground_state": {"method": "r²SCAN", "program": "dft", "energy_above_hull_meV_per_atom": 0, "band_gap_eV": 3.05, "band_gap_with_spin_orbit_eV": 3.02, "magnetic_order": "none"}, "run_times": {"this_property": ["HSE06 single point with band energies, 2 runs (12 atoms): 17 s (30 k-points, bands at 6 k-points) and 32 s (24 k-points, bands at 4 k-points) on 16 vCPUs (Intel Xeon).", "HSE06+SOC single point with band energies (12 atoms, 24 k-points, bands at 4 k-points): 4.7 min on 16 vCPUs (Intel Xeon).", "Together these used 87 vCPU-minutes."]}}